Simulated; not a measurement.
{"material": "I4/mmm WSi₂(001) on Fm-3m Rb₂TeCl₆(100)", "family": "metals on semiconductors and insulators", "design": {"substrate": "Rb2TeCl6", "film": "WSi2", "fit": 1}, "method": "One abrupt interface between two stoichiometric slabs in vacuum, at 0 K, with the film strained to the substrate. Indices are on the axes of each space group's standard setting. Each crystal was relaxed beforehand in r²SCAN+rVV10 in VASP. The learned potential PET-MAD ranked its faces and endings, and with D3 chose the arrangement, and but for magnetic metals and some other magnets set the film's thinning and inner displacements and each slab's far face, which DFT holds as they are. r²SCAN+rVV10 in our DFT code (PAW, 480 eV, dipole correction) relaxed up to 6 Å on each side of the interface, and the same atoms of each slab alone, for up to three pairs of endings. The values are those of the pair with the highest work of separation less the cost of its two cuts, which is the potential's less what the bare slabs gain in DFT. Band edges are those of the unstrained bulk crystals in HSE06, plus any spin–orbit shift from r²SCAN in VASP, lined up by the atoms' potentials in each slab's middle, and followed to the interface along any field there.", "check_against_measurements": {"summary": "The barriers were compared with published measurements on 249 pairs, whatever face was measured and with a pair's two barriers related by its measured gap, and were 0.45 eV off for electrons and 0.53 for holes (root mean square), with the largest misses on wide gaps. Their differences between two substrates under one metal beat predicting none, though for electrons only narrowly without the gaps of over 5 eV, but those between two metals on one substrate didn't: they were 0.44 eV off against 0.38, though 70% of those measured at 0.2 eV or more had the right sign. The works were compared with those of 62 pairs, mostly from liquid drops on ceramics or glass and then raised by 28% (the median by which the solid metals' calculated surface energies exceed their liquids' measured surface tensions), and were 0.76 J/m² too high on average, most of all on nitrides, SiC and diamond, and their differences were worse than predicting none (1.04 against 0.54 J/m²). The dipole is unchecked. Where two metals' barriers were calculated to differ by 0.65 eV or more, the measured difference was typically a third of that, so a ranking of metals is the calculation's, and may not hold in real contacts. The 25 electron barriers that were calculated at 0.6 eV or less, with 1.5 eV or more for holes, were 0.5 eV too low on average. About a fifth of the library was added after this comparison: most of its magnets, ordered alloys and semimetals, every crystal of over 24 atoms, and those with Pr, Nd or a noble gas. Eleven electron barriers with those metals, seven of them Cr's, were then 0.77 eV off, or 0.43 without Cr on BN, which was 2.2 eV too low. Three more were stopped unfinished.", "properties": {"electron barrier": {"bar": "missed, with an error in a change of substrate of 0.63 eV, against a bar of 0.40 and 1.31 for predicting no change", "least_change_taken_as_resolved": "0.65 eV"}, "hole barrier": {"bar": "missed, with an error in a change of substrate of 0.80 eV, against a bar of 0.40 and 1.71 for predicting no change", "least_change_taken_as_resolved": "0.8 eV"}}, "failed": {"a barrier's change between two metals on one substrate": "an error of 0.44 eV, against a bar of 0.40 and 0.38 for predicting no change", "work of separation": "an error in a change of 1.04 J/m², against a bar of 0.45 and 0.54 for predicting no change"}}, "known_limit": "Against measurements of liquid metals on crystals with a gap, this method's works of separation did worse than predicting no change. They are those of ideal, clean faces, and can be many times the measured ones, above all on diamond, SiC and nitrides. Our DFT code often warns that a k-mesh, which is shifted off Γ, lacks the crystal's symmetry. For 107 bulk crystals with that warning, the HSE06 gaps were within 0.1 eV of VASP's. Its effect on the slabs is untested.", "warnings": ["Nothing tests how far the two crystals would react in time, or whether this interface could be grown. Other faces, endings or oxygen contents can give very different values."], "caution": "Some of these results are doubtful; see the notes after them.", "substrate": {"formula": "Rb2TeCl6", "space_group": "Fm-3m", "lattice_lengths_A": [10.144, 10.144, 10.144], "face": "(100)", "cells_in_the_ending": 1, "outer_planes_before_relaxing": "RbCl, TeCl₄ at 2.5 Å (the cut goes through a plane of Rb₂Cl₂, and leaves it partly filled, with RbCl)", "on_the_relaxed_bare_face": "each element's outermost atom lies at a depth of 0.0 Å for Cl, 0.6 Å for Rb and 2.6 Å for Te", "hse06_gap_eV": 3.07, "r2scan_rvv10_gap_without_spin_orbit_coupling_eV": 2.66, "spin_orbit_coupling_included": true, "bare_ionisation_energy_eV": 5.7, "bare_electron_affinity_eV": 2.63}, "film": {"formula": "WSi2", "space_group": "I4/mmm", "lattice_lengths_A": [3.204, 3.204, 7.795], "face": "(001)", "cells_in_the_ending": 1, "outer_planes_before_relaxing": "Si, W at 1.3 Å, Si at 2.6 Å", "on_the_relaxed_bare_face": "each element's outermost atom lies at a depth of 0.0 Å for Si and 1.2 Å for W", "note": "The lattice lengths are the unstrained crystal's, and the bare levels the strained film's.", "bare_work_function_eV": 4.61}, "fit": "5 cells of WSi₂(001) on 1 of Rb₂TeCl₆(100), with [2-10] along [011], in 51.4 Å² and 81 atoms; the film is strained by +0.1% and +0.1% in the plane and +0.1% along its normal", "values": {"electron_barrier_eV": 1.03, "hole_barrier_eV": 2.05, "work_of_separation_J_per_m2": 0.33, "shortest_distance_across_A": 2.22, "interface_dipole_eV": 0.95}, "standard_errors": {}, "definitions": {"electron_barrier_eV": "The substrate's conduction edge less the Fermi level.", "hole_barrier_eV": "The Fermi level less the substrate's valence edge.", "work_of_separation_J_per_m2": "The energy to part the interface into two relaxed slabs, with the film still strained.", "shortest_distance_across_A": "The shortest distance between an atom of the substrate and one of the film.", "interface_dipole_eV": "How far joining raises the film's levels against the substrate's, from where a common vacuum level puts them."}, "search": ["the learned potential PET-MAD, with D3's dispersion, relaxed 32 placings, and has a work of separation of 0.35 J/m² for this one", "Rb₂TeCl₆ ends, before relaxing and in one cell of its face, in RbCl, TeCl₄ at 2.5 Å (the cut goes through a plane of Rb₂Cl₂, and leaves it partly filled, with RbCl)", "WSi₂ ends, before relaxing and in one cell of its face, in Si, W at 1.3 Å, Si at 2.6 Å"], "other_endings": [], "bonding": "shortest distance across 2.22 Å (Si–Cl, the film's atom first); contacts within 1.17 times their covalent radii and 0.7 Å of both atoms' shortest: Si–Cl 1.9 per nm² at 2.22 Å, Si–Rb 3.9 per nm² at 3.58–3.62 Å", "structure": {"cell_A": [[7.173, 0.0, 0.0], [0.0, 7.173, 0.0], [0.0, 0.0, 48.0]], "symbols": "Cl Rb Te Cl Cl Cl Cl Cl Rb Rb Cl Te Cl Cl Cl Cl Cl Rb Rb Cl Te Cl Cl Cl Cl Cl Rb Rb Cl Te Cl Cl Cl Cl Rb Cl Si W Si Si W Si Si W Si Si W Si Si W Si Si W Si Si W Si Si W Si Si W Si Si W Si Si W Si Si W Si Si W Si Si W Si Si W Si", "substrate_atoms": 36, "positions_from_the_learned_potential_A": [[3.58, 3.59, 7.33], [3.58, 0.0, 7.93], [3.59, 3.59, 9.92], [1.8, 5.4, 10.03], [5.37, 1.77, 10.02], [1.8, 1.77, 10.02], [5.37, 5.4, 10.02], [7.17, 7.17, 12.55], [0.0, 3.58, 12.51], [3.59, 7.17, 12.59], [3.59, 3.58, 12.46], [0.0, -0.0, 15.1], [5.38, 1.8, 15.1], [1.8, 5.38, 15.1], [5.38, 5.38, 15.1], [1.8, 1.8, 15.1], [3.59, 3.59, 17.63], [3.59, -0.0, 17.63], [7.17, 3.59, 17.63], [0.0, -0.0, 17.64], [3.59, 3.59, 20.17], [1.79, 5.38, 20.17], [5.38, 1.79, 20.17], [1.79, 1.79, 20.17], [5.38, 5.38, 20.17], [7.15, 0.07, 22.84], [7.17, 3.61, 22.56], [3.58, 0.02, 22.65], [3.59, 3.56, 22.74], [7.17, 0.01, 25.26], [5.39, 1.8, 25.2], [1.75, 5.38, 25.06], [5.39, 5.4, 25.1], [1.77, 1.8, 25.18], [7.13, 3.65, 27.28], [0.27, 6.86, 28.28], [1.71, 3.96, 40.67], [2.42, 6.11, 39.4], [1.7, 3.96, 38.15], [2.42, 6.11, 36.84], [1.7, 3.96, 35.55], [2.42, 6.11, 34.27], [1.71, 3.97, 32.96], [2.43, 6.12, 31.71], [1.72, 3.99, 30.43], [3.14, 1.09, 40.67], [3.86, 3.24, 39.4], [3.14, 1.09, 38.15], [3.85, 3.24, 36.84], [3.14, 1.09, 35.55], [3.85, 3.24, 34.26], [3.13, 1.1, 32.96], [3.85, 3.24, 31.7], [3.13, 1.08, 30.44], [6.01, 2.53, 40.67], [6.72, 4.68, 39.4], [6.01, 2.53, 38.15], [6.72, 4.68, 36.84], [6.0, 2.53, 35.55], [6.72, 4.68, 34.26], [6.0, 2.52, 32.96], [6.72, 4.67, 31.7], [6.0, 2.49, 30.43], [0.27, 6.83, 40.67], [0.99, 1.81, 39.4], [0.27, 6.83, 38.15], [0.98, 1.81, 36.84], [0.27, 6.83, 35.55], [0.98, 1.81, 34.26], [0.27, 6.83, 32.98], [0.98, 1.81, 31.7], [0.26, 6.83, 30.48], [4.57, 5.4, 40.67], [5.29, 0.38, 39.4], [4.57, 5.39, 38.15], [5.29, 0.37, 36.84], [4.57, 5.4, 35.55], [5.28, 0.37, 34.27], [4.58, 5.39, 32.96], [5.28, 0.37, 31.71], [4.59, 5.4, 30.42]], "relaxed_positions_A": [[3.58, 3.59, 7.33], [3.58, 0.0, 7.93], [3.59, 3.59, 9.92], [1.8, 5.4, 10.03], [5.37, 1.77, 10.02], [1.8, 1.77, 10.02], [5.37, 5.4, 10.02], [7.17, 7.17, 12.55], [0.0, 3.58, 12.51], [3.59, 7.17, 12.59], [3.59, 3.58, 12.46], [0.0, 0.0, 15.1], [5.38, 1.8, 15.1], [1.8, 5.38, 15.1], [5.38, 5.38, 15.1], [1.8, 1.8, 15.1], [3.59, 3.59, 17.63], [3.59, 0.0, 17.63], [7.17, 3.59, 17.63], [0.0, 0.0, 17.64], [3.59, 3.59, 20.17], [1.79, 5.38, 20.17], [5.38, 1.79, 20.17], [1.79, 1.79, 20.17], [5.38, 5.38, 20.17], [7.15, 0.02, 22.69], [7.17, 3.58, 22.65], [3.59, 0.0, 22.73], [3.6, 3.57, 22.7], [7.18, -0.01, 25.25], [5.4, 1.78, 25.21], [1.78, 5.36, 25.1], [5.4, 5.37, 25.16], [1.79, 1.79, 25.16], [7.2, 3.59, 27.3], [0.23, 6.9, 28.28], [1.7, 3.97, 40.73], [2.41, 6.12, 39.45], [1.7, 3.97, 38.2], [2.41, 6.12, 36.9], [1.69, 3.97, 35.61], [2.41, 6.12, 34.32], [1.69, 3.97, 33.01], [2.4, 6.11, 31.72], [1.69, 3.96, 30.49], [3.13, 1.1, 40.73], [3.85, 3.25, 39.45], [3.13, 1.1, 38.2], [3.85, 3.25, 36.9], [3.13, 1.1, 35.61], [3.85, 3.25, 34.32], [3.13, 1.1, 33.01], [3.85, 3.25, 31.77], [3.15, 1.1, 30.51], [6.0, 2.54, 40.73], [6.72, 4.69, 39.45], [6.0, 2.53, 38.2], [6.72, 4.69, 36.9], [6.0, 2.54, 35.61], [6.71, 4.69, 34.32], [6.0, 2.54, 33.01], [6.69, 4.7, 31.72], [6.01, 2.55, 30.5], [0.26, 6.84, 40.73], [0.98, 1.82, 39.45], [0.26, 6.84, 38.2], [0.98, 1.82, 36.9], [0.26, 6.84, 35.61], [0.98, 1.82, 34.32], [0.26, 6.84, 33.03], [1.0, 1.81, 31.72], [0.25, 6.84, 30.49], [4.57, 5.4, 40.73], [5.28, 0.38, 39.45], [4.57, 5.4, 38.2], [5.28, 0.38, 36.9], [4.56, 5.41, 35.61], [5.28, 0.39, 34.32], [4.56, 5.41, 33.01], [5.29, 0.4, 31.73], [4.54, 5.41, 30.5]], "largest_force_eV_per_A": 0.041}, "notes_on_the_results": {"warnings": ["Rb₂TeCl₆'s bare levels, and so the dipole, are those of its partly filled plane, and may be far from a real surface's. So may the line-up, where the crystals hardly bond."]}, "run_times": ["structure search with the learned potential PET-MAD and D3 (81 atoms): 134 s on 16 vCPUs (AMD EPYC).", "r²SCAN+rVV10 potentials and edges of a bulk crystal in our DFT code (9 atoms): 5 s on 16 vCPUs (AMD EPYC).", "HSE06 band edges of a bulk crystal in our DFT code (9 atoms): 7 s on 16 vCPUs (AMD EPYC).", "r²SCAN+rVV10 relaxation of a slab in our DFT code, 3 runs (36 to 81 atoms): 34 to 172 s each on 16 vCPUs (Intel Xeon).", "r²SCAN+rVV10 single point of a slab in our DFT code, 3 runs (36 to 81 atoms): 44 to 318 s each on 16 vCPUs (AMD EPYC, Intel Xeon)."]}